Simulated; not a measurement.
{"material": "HfSi", "structure_type": "FeB type", "space_group": "Pnma (62)", "method": "Plane-wave PAW DFT, on a perfect, fully ordered crystal. r²SCAN, PBEsol and RPBE each relaxed it at 0 K within its space group, and searched its primitive cell for a lower electronic or magnetic state. Each keeps its own lattice. The main method is r²SCAN, whose lattice and moments any further method takes, with no such search. Spin–orbit coupling is left out unless it's named. The values are thermal means at 295 K over the interpolated bands' Fermi surface, of both spins. ρλ is the resistivity times the mean free path if every state has the same path, and at equal specularity and reflection a lower one usually means that walls and grain boundaries cost less. Its mean is that of the mean conductivity. The ballistic conductance is per area of the named plane. Sheets are counted in the double-zone scheme where the space group sticks bands together. These values have no lab check of their own.", "conventional_cell_by_method": {"r²SCAN": {"a_A": 6.8676, "b_A": 3.7711, "c_A": 5.2262}, "PBEsol": {"a_A": 6.8264, "b_A": 3.7564, "c_A": 5.2028}, "RPBE": {"a_A": 6.946, "b_A": 3.8166, "c_A": 5.2799}}, "primitive_cell_in_r²SCAN": {"vectors_A": [[6.8676, 0.0, 0.0], [0.0, 3.7711, 0.0], [0.0, 0.0, 5.2262]], "fractional_sites": [["Hf", 0.6755, 0.25, 0.3742], ["Hf", 0.3245, 0.75, 0.6258], ["Hf", 0.8245, 0.75, 0.8742], ["Hf", 0.1755, 0.25, 0.1258], ["Si", 0.543, 0.25, 0.8608], ["Si", 0.457, 0.75, 0.1392], ["Si", 0.957, 0.75, 0.3608], ["Si", 0.043, 0.25, 0.6392]]}, "by_method": {"r²SCAN": {"rho_lambda_1e-16_ohm_m2": {"along a": 32.4, "along b": 29.1, "along c": 33.8, "mean": 31.7}, "ballistic_conductance_1e15_S_m2": {"(001)": 0.221, "(100)": 0.234, "(010)": 0.251, "(110)": 0.244, "(101)": 0.23, "(011)": 0.246, "(111)": 0.242, "mean over all planes": 0.237}, "area_of_both_spins_per_A2": 9.66, "mean_speed_1e5_m_s": 5.71, "states_per_eV_and_atom": 0.185}, "PBEsol": {"rho_lambda_1e-16_ohm_m2": {"along a": 31.2, "along b": 28.9, "along c": 31.7, "mean": 30.6}, "ballistic_conductance_1e15_S_m2": {"(001)": 0.232, "(100)": 0.242, "(010)": 0.255, "(110)": 0.249, "(101)": 0.242, "(011)": 0.253, "(111)": 0.249, "mean over all planes": 0.245}, "area_of_both_spins_per_A2": 10.0, "mean_speed_1e5_m_s": 5.43, "states_per_eV_and_atom": 0.199}, "RPBE": {"rho_lambda_1e-16_ohm_m2": {"along a": 32.5, "along b": 29.5, "along c": 33.8, "mean": 31.8}, "ballistic_conductance_1e15_S_m2": {"(001)": 0.22, "(100)": 0.233, "(010)": 0.249, "(110)": 0.242, "(101)": 0.23, "(011)": 0.244, "(111)": 0.24, "mean over all planes": 0.236}, "area_of_both_spins_per_A2": 9.6, "mean_speed_1e5_m_s": 5.26, "states_per_eV_and_atom": 0.207}, "r²SCAN with spin–orbit coupling": {"rho_lambda_1e-16_ohm_m2": {"along a": 39.7, "along b": 35.1, "along c": 47.6, "mean": 40.2}, "ballistic_conductance_1e15_S_m2": {"(001)": 0.163, "(100)": 0.188, "(010)": 0.203, "(110)": 0.197, "(101)": 0.176, "(011)": 0.194, "(111)": 0.192, "mean over all planes": 0.187}, "area_of_both_spins_per_A2": 7.61, "mean_speed_1e5_m_s": 4.94, "states_per_eV_and_atom": 0.172}, "LAK": {"rho_lambda_1e-16_ohm_m2": {"along a": 32.9, "along b": 28.9, "along c": 35.1, "mean": 32.1}, "ballistic_conductance_1e15_S_m2": {"(001)": 0.215, "(100)": 0.232, "(010)": 0.251, "(110)": 0.243, "(101)": 0.225, "(011)": 0.243, "(111)": 0.24, "mean over all planes": 0.234}, "area_of_both_spins_per_A2": 9.54, "mean_speed_1e5_m_s": 5.87, "states_per_eV_and_atom": 0.178}, "TASK": {"rho_lambda_1e-16_ohm_m2": {"along a": 33.1, "along b": 29.6, "along c": 35.4, "mean": 32.5}, "ballistic_conductance_1e15_S_m2": {"(001)": 0.212, "(100)": 0.229, "(010)": 0.246, "(110)": 0.239, "(101)": 0.222, "(011)": 0.239, "(111)": 0.236, "mean over all planes": 0.231}, "area_of_both_spins_per_A2": 9.41, "mean_speed_1e5_m_s": 6.14, "states_per_eV_and_atom": 0.167}, "HSE06": {"rho_lambda_1e-16_ohm_m2": {"along a": 34.0, "along b": 30.4, "along c": 35.3, "mean": 33.1}, "ballistic_conductance_1e15_S_m2": {"(001)": 0.211, "(100)": 0.223, "(010)": 0.24, "(110)": 0.233, "(101)": 0.22, "(011)": 0.235, "(111)": 0.231, "mean over all planes": 0.227}, "area_of_both_spins_per_A2": 9.23, "mean_speed_1e5_m_s": 6.51, "states_per_eV_and_atom": 0.154}}, "mean_rho_lambda": {"range_across_methods_as_percent_of_their_mean": 29.0, "over_copper's_in_the_same_functional": {"r²SCAN": 4.82, "PBEsol": 4.69, "RPBE": 4.6, "r²SCAN with spin–orbit coupling": 6.1, "LAK": 4.86, "TASK": 4.95, "HSE06": 5.03}}, "sheets_in_r²SCAN_at_0_K_with_at_least_1_percent_of_the_area": [{"copies": 1, "form": "closed, around electrons", "percent_of_the_area": 43.0, "mean_speed_1e5_m_s": 6.03}, {"copies": 4, "form": "closed, around holes", "percent_of_the_area": 39.0, "mean_speed_1e5_m_s": 4.97}, {"copies": 2, "form": "closed, around electrons", "percent_of_the_area": 16.0, "mean_speed_1e5_m_s": 6.69}, {"copies": 2, "form": "closed, around holes", "percent_of_the_area": 1.5, "mean_speed_1e5_m_s": 4.84}], "percent_of_the_projected_states_within_0.1_eV_of_the_Fermi_level_in_r²SCAN": {"Hf s": 1, "Hf p": 2, "Hf d": 77, "Si s": 1, "Si p": 15, "Si d": 3}, "run_times": ["r²SCAN relaxation of the crystal, with a search for lower electronic states, in the DFT code (8 atoms): 134 s on 16 vCPUs (AMD EPYC).", "PBEsol relaxation of the crystal, with a search for lower electronic states, in the DFT code (8 atoms): 67 s on 32 vCPUs (AMD EPYC).", "RPBE relaxation of the crystal, with a search for lower electronic states, in the DFT code (8 atoms): 79 s on 32 vCPUs (AMD EPYC).", "r²SCAN Fermi surface, in the DFT code (8 atoms): 41 s on 16 vCPUs (AMD EPYC).", "PBEsol Fermi surface, in the DFT code (8 atoms): 19 s on 16 vCPUs (AMD EPYC).", "RPBE Fermi surface, in the DFT code (8 atoms): 30 s on 16 vCPUs (AMD EPYC).", "r²SCAN with spin–orbit coupling Fermi surface, in the DFT code (8 atoms): 96 s on 16 vCPUs (AMD EPYC).", "LAK Fermi surface, in the DFT code (8 atoms): 35 s on 16 vCPUs (AMD EPYC).", "TASK Fermi surface, in the DFT code (8 atoms): 41 s on 16 vCPUs (AMD EPYC).", "HSE06 Fermi surface, in the DFT code (8 atoms): 62 s on 16 vCPUs (AMD EPYC)."]}